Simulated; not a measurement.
{"material": "C2/c ZrMo₂O₈(001) on Pm-3m SrTiO₃(110)", "family": "junctions of semiconductors and insulators", "design": {"substrate": "SrTiO3", "film": "ZrMo2O8", "fit": 1}, "method": "One abrupt interface between two stoichiometric slabs in vacuum, at 0 K, with the film strained to the substrate. Indices are on the axes of each space group's standard setting. Each crystal was relaxed beforehand in r²SCAN+rVV10 in VASP. The learned potential PET-MAD ranked its faces and endings, and with D3 chose the arrangement, and but for magnetic metals and some other magnets set the film's thinning and inner displacements and each slab's far face, which DFT holds as they are. r²SCAN+rVV10 in our DFT code (PAW, 480 eV, dipole correction) relaxed up to 6 Å on each side of the interface, and the same atoms of each slab alone, for up to three pairs of endings. The values are those of the pair with the highest work of separation less the cost of its two cuts, which is the potential's less what the bare slabs gain in DFT. Band edges are those of the unstrained bulk crystals in HSE06, plus any spin–orbit shift from r²SCAN in VASP, lined up by the atoms' potentials in each slab's middle, and followed to the interface along any field there.", "check_against_measurements": {"summary": "The valence offsets were compared with published measurements on 103 pairs, whatever face was measured, and the conduction offsets on 40, many of them derived from measured gaps. They were 0.91 and 0.93 eV off (root mean square). Half of the valence offsets were within 0.38 eV, but 19 missed by over 1 eV, and the worst by 3.9 eV. Sorted afterwards, those with a face that is said to be made neutral by a partly filled plane, or with a warning of a field, did no better than predicting no change, and those with a gap of over 6 eV were about 1.2 eV off. The work and the dipole are unchecked. About a fifth of the library was added after this comparison: most of its magnets, ordered alloys and semimetals, every crystal of over 24 atoms, and those with Pr, Nd or a noble gas.", "properties": {"valence offset": {"bar": "missed, with a mean error in a change of 0.92 eV, against a bar of 0.35 and 1.76 for predicting no change", "least_change_taken_as_resolved": "0.95 eV"}, "conduction offset": {"bar": "missed, with a mean error in a change of 0.70 eV, against a bar of 0.35 and 1.42 for predicting no change", "least_change_taken_as_resolved": "0.95 eV"}}}, "warnings": ["Nothing tests how far the two crystals would react in time, or whether this interface could be grown. Other faces, endings or oxygen contents can give very different values."], "caution": "Some of these results are doubtful; see the notes after them.", "substrate": {"formula": "SrTiO3", "space_group": "Pm-3m", "lattice_lengths_A": [3.902, 3.902, 3.902], "face": "(110)", "cells_in_the_ending": 1, "outer_planes_before_relaxing": "O, SrTiO at 1.4 Å, O₂ at 2.8 Å (the cut goes through a plane of O₂, and leaves it partly filled, with O)", "on_the_relaxed_bare_face": "each element's outermost atom lies at a depth of 0.0 Å for O, 1.0 Å for Ti and 1.0 Å for Sr", "hse06_gap_eV": 3.34, "r2scan_rvv10_gap_without_spin_orbit_coupling_eV": 2.27, "spin_orbit_coupling_included": true, "bare_ionisation_energy_eV": 7.16, "bare_electron_affinity_eV": 3.83}, "film": {"formula": "ZrMo2O8", "space_group": "C2/c", "lattice_lengths_A": [11.479, 7.852, 7.46], "face": "(001)", "cells_in_the_ending": 1, "outer_planes_before_relaxing": "O₂, O₂ at 0.8 Å, ZrMo₂ at 1.2 Å, O₂ at 1.6 Å", "on_the_relaxed_bare_face": "each element's outermost atom lies at a depth of 0.0 Å for O, 1.2 Å for Zr and 1.3 Å for Mo", "note": "The lattice lengths are the unstrained crystal's, and the bare levels the strained film's.", "hse06_gap_eV": 4.33, "r2scan_rvv10_gap_without_spin_orbit_coupling_eV": 3.3, "spin_orbit_coupling_included": true, "bare_ionisation_energy_eV": 9.04, "bare_electron_affinity_eV": 4.71}, "fit": "1 cell of ZrMo₂O₈(001) on 2 of SrTiO₃(110), with [1-10] along [1-11], in 43.1 Å² and 136 atoms; the film is strained by −0.6% and −3.9% in the plane and +2.2% along its normal", "values": {"valence_offset_eV": -0.66, "conduction_offset_eV": 0.33, "work_of_separation_J_per_m2": 1.14, "shortest_distance_across_A": 1.99, "interface_dipole_eV": 1.21, "alignment": "straddling (type I), with the lower conduction edge in SrTiO₃ and the higher valence edge in SrTiO₃"}, "standard_errors": {}, "definitions": {"valence_offset_eV": "The film's valence edge less the substrate's.", "conduction_offset_eV": "The film's conduction edge less the substrate's.", "work_of_separation_J_per_m2": "The energy to part the interface into two relaxed slabs, with the film still strained.", "shortest_distance_across_A": "The shortest distance between an atom of the substrate and one of the film.", "interface_dipole_eV": "How far joining raises the film's levels against the substrate's, from where a common vacuum level puts them."}, "search": ["the learned potential PET-MAD, with D3's dispersion, relaxed 32 placings, and has a work of separation of 1.13 J/m² for this one", "SrTiO₃ ends, before relaxing and in one cell of its face, in O, SrTiO at 1.4 Å, O₂ at 2.8 Å (the cut goes through a plane of O₂, and leaves it partly filled, with O)", "ZrMo₂O₈ ends, before relaxing and in one cell of its face, in O₂, O₂ at 0.8 Å, ZrMo₂ at 1.2 Å, O₂ at 1.6 Å"], "other_endings": [], "bonding": "shortest distance across 1.99 Å (Mo–O, the film's atom first); contacts within 1.17 times their covalent radii and 0.7 Å of both atoms' shortest: Mo–O 2.3 per nm² at 1.99 Å, Zr–O 2.3 per nm² at 2.07 Å, O–Ti 4.6 per nm² at 2.15–2.42 Å, O–Sr 11.6 per nm² at 2.51–2.81 Å", "structure": {"cell_A": [[3.902, 5.518, 0.0], [-3.902, 5.518, 0.0], [0.0, 0.0, 51.2]], "symbols": "O Sr Ti O O O Sr Ti O O O Sr Ti O O O Sr Ti O O O Sr Ti O O O Sr Ti O O O Sr Ti O O O Sr Ti O O O Sr Ti O O O Sr Ti O O O Sr Ti O O O Sr Ti O O O Sr Ti O O O Sr Ti O O O O O O Mo Zr Mo O O O O O O O O Mo Zr Mo O O O O O O O O Mo Zr Mo O O O O O O O O Mo Zr Mo O O O O O O O O Mo Zr Mo O O O O O O O O Mo Zr Mo O O O O", "substrate_atoms": 70, "positions_from_the_learned_potential_A": [[1.95, 4.44, 6.74], [0.0, 0.07, 7.82], [1.95, 3.03, 7.76], [0.0, 2.6, 7.64], [-1.95, 6.72, 9.05], [1.95, 3.96, 9.31], [0.0, 2.79, 10.59], [-1.95, 5.58, 10.54], [0.0, 11.02, 10.55], [1.95, 4.14, 11.93], [-1.95, 6.9, 11.93], [0.0, 0.0, 13.31], [1.95, 2.76, 13.31], [-0.0, 2.76, 13.31], [-1.95, 6.9, 14.69], [1.95, 4.14, 14.69], [-0.0, 2.76, 16.07], [-1.95, 5.52, 16.07], [0.0, 0.0, 16.07], [1.95, 4.14, 17.45], [-1.95, 6.9, 17.45], [0.0, 0.0, 18.83], [1.95, 2.76, 18.83], [-0.0, 2.76, 18.83], [-1.97, 6.93, 20.26], [1.95, 4.19, 20.12], [-0.03, 2.73, 21.55], [-1.99, 5.55, 21.61], [0.01, 10.95, 21.55], [1.83, 3.92, 22.72], [-1.98, 6.71, 23.08], [-3.67, 5.61, 24.71], [1.91, 2.92, 24.27], [0.09, 2.65, 24.4], [2.03, 4.45, 25.33], [-1.95, 4.44, 6.74], [0.0, 5.59, 7.82], [-1.95, 3.03, 7.76], [0.0, 8.12, 7.64], [1.95, 6.72, 9.05], [-1.95, 3.96, 9.31], [0.0, 8.31, 10.59], [1.95, 5.58, 10.54], [0.0, 5.5, 10.55], [-1.95, 4.14, 11.93], [1.95, 6.9, 11.93], [-0.0, 5.52, 13.31], [1.95, 8.28, 13.31], [-0.0, 8.28, 13.31], [1.95, 6.9, 14.69], [-1.95, 4.14, 14.69], [-0.0, 8.28, 16.07], [1.95, 5.52, 16.07], [-0.0, 5.52, 16.07], [-1.95, 4.14, 17.45], [1.95, 6.9, 17.45], [-0.0, 5.52, 18.83], [1.95, 8.28, 18.83], [-0.0, 8.28, 18.83], [1.97, 6.94, 20.28], [-1.92, 4.15, 20.16], [-0.04, 8.31, 21.5], [1.92, 5.5, 21.61], [0.02, 5.57, 21.56], [-1.83, 3.98, 22.89], [2.06, 6.63, 23.19], [-0.09, 5.46, 24.34], [1.83, 8.24, 24.21], [-0.0, 8.3, 24.03], [-1.87, 3.77, 25.7], [-0.78, 2.43, 44.46], [2.73, 5.14, 44.32], [-2.43, 5.01, 43.59], [0.26, 8.11, 43.7], [-0.07, 3.48, 43.21], [1.71, 6.69, 43.23], [-0.01, 9.82, 43.21], [0.19, 5.25, 43.46], [1.49, 2.94, 42.82], [-1.28, 2.79, 42.02], [2.96, 5.64, 41.96], [0.37, 9.42, 41.24], [0.79, 6.81, 41.13], [-1.95, 6.83, 40.56], [-0.59, 4.46, 40.28], [3.39, 5.3, 40.06], [-2.08, 3.0, 39.99], [-0.51, 6.2, 39.97], [-0.63, 1.52, 39.72], [1.96, 4.66, 39.46], [-3.07, 4.67, 38.95], [0.4, 7.54, 38.78], [-0.94, 5.85, 38.02], [-1.36, 3.2, 37.85], [1.39, 3.11, 37.38], [0.03, 0.79, 37.03], [-0.04, 7.24, 36.86], [-2.34, 4.91, 36.79], [-0.05, 2.54, 36.73], [0.05, 8.98, 36.53], [1.38, 6.57, 36.25], [-1.35, 6.59, 35.73], [-0.92, 3.95, 35.56], [0.41, 2.25, 34.8], [-3.07, 5.12, 34.63], [1.99, 5.13, 34.12], [-0.58, 8.24, 33.82], [-0.47, 3.65, 33.63], [-2.08, 6.79, 33.57], [-0.49, 9.98, 33.51], [-0.56, 5.39, 33.33], [-1.91, 3.07, 32.99], [0.83, 2.99, 32.51], [-3.5, 5.85, 32.34], [-0.94, 9.68, 31.58], [-1.36, 7.03, 31.4], [1.39, 6.82, 31.13], [0.03, 4.57, 30.46], [3.84, 5.58, 30.46], [1.56, 3.12, 30.3], [-0.01, 6.32, 30.32], [-0.04, 1.8, 30.11], [-2.5, 5.03, 29.87], [2.61, 4.79, 29.29], [-1.2, 7.38, 29.02], [0.82, 6.47, 28.55], [0.94, 3.33, 28.09], [-1.79, 3.2, 28.42], [-0.55, 1.27, 26.88], [-0.43, 7.38, 27.18], [1.84, 5.13, 27.29], [-0.71, 3.11, 27.17], [-0.33, 9.11, 27.15], [-1.7, 7.08, 25.93], [1.0, 6.97, 26.12], [-0.16, 4.97, 26.79]], "relaxed_positions_A": [[1.95, 4.44, 6.74], [0.0, 0.07, 7.82], [1.95, 3.03, 7.76], [0.0, 2.6, 7.64], [-1.95, 6.72, 9.05], [1.95, 3.96, 9.31], [0.0, 2.79, 10.59], [-1.95, 5.58, 10.54], [0.0, 11.02, 10.55], [1.95, 4.14, 11.93], [-1.95, 6.9, 11.93], [0.0, 0.0, 13.31], [1.95, 2.76, 13.31], [0.0, 2.76, 13.31], [-1.95, 6.9, 14.69], [1.95, 4.14, 14.69], [0.0, 2.76, 16.07], [-1.95, 5.52, 16.07], [0.0, 0.0, 16.07], [1.95, 4.14, 17.45], [-1.95, 6.9, 17.45], [0.0, 0.0, 18.83], [1.95, 2.76, 18.83], [0.0, 2.76, 18.83], [-1.97, 6.93, 20.26], [1.95, 4.18, 20.13], [-0.03, 2.72, 21.55], [-1.99, 5.54, 21.61], [0.01, 10.96, 21.56], [1.82, 3.93, 22.73], [-1.97, 6.71, 23.09], [-3.66, 5.59, 24.7], [1.92, 2.91, 24.27], [0.09, 2.65, 24.42], [2.04, 4.45, 25.33], [-1.95, 4.44, 6.74], [0.0, 5.59, 7.82], [-1.95, 3.03, 7.76], [0.0, 8.12, 7.64], [1.95, 6.72, 9.05], [-1.95, 3.96, 9.31], [0.0, 8.31, 10.59], [1.95, 5.58, 10.54], [0.0, 5.5, 10.55], [-1.95, 4.14, 11.93], [1.95, 6.9, 11.93], [0.0, 5.52, 13.31], [1.95, 8.28, 13.31], [0.0, 8.28, 13.31], [1.95, 6.9, 14.69], [-1.95, 4.14, 14.69], [0.0, 8.28, 16.07], [1.95, 5.52, 16.07], [0.0, 5.52, 16.07], [-1.95, 4.14, 17.45], [1.95, 6.9, 17.45], [0.0, 5.52, 18.83], [1.95, 8.28, 18.83], [0.0, 8.28, 18.83], [1.97, 6.93, 20.28], [-1.93, 4.15, 20.18], [-0.04, 8.31, 21.51], [1.92, 5.5, 21.6], [0.02, 5.57, 21.57], [-1.84, 3.98, 22.9], [2.06, 6.63, 23.2], [-0.08, 5.45, 24.34], [1.83, 8.23, 24.22], [-0.0, 8.3, 24.04], [-1.86, 3.77, 25.71], [-0.75, 2.43, 44.46], [2.76, 5.14, 44.31], [-2.41, 5.01, 43.58], [0.28, 8.11, 43.7], [-0.04, 3.48, 43.21], [1.73, 6.69, 43.23], [0.01, 9.82, 43.2], [0.21, 5.25, 43.45], [1.52, 2.94, 42.82], [-1.26, 2.79, 42.01], [2.99, 5.64, 41.96], [0.39, 9.42, 41.24], [0.81, 6.81, 41.12], [-1.93, 6.83, 40.56], [-0.56, 4.46, 40.28], [3.41, 5.3, 40.05], [-2.06, 3.0, 39.99], [-0.48, 6.2, 39.97], [-0.6, 1.51, 39.72], [1.98, 4.66, 39.45], [-3.05, 4.67, 38.95], [0.42, 7.54, 38.78], [-0.92, 5.85, 38.02], [-1.33, 3.2, 37.84], [1.41, 3.11, 37.38], [0.05, 0.79, 37.02], [-0.02, 7.24, 36.85], [-2.32, 4.91, 36.78], [-0.02, 2.54, 36.72], [0.07, 8.98, 36.53], [1.4, 6.57, 36.25], [-1.33, 6.59, 35.72], [-0.9, 3.95, 35.56], [0.43, 2.25, 34.79], [-3.05, 5.12, 34.62], [2.02, 5.13, 34.11], [-0.55, 8.24, 33.82], [-0.45, 3.65, 33.63], [-2.06, 6.79, 33.56], [-0.47, 9.98, 33.5], [-0.53, 5.39, 33.32], [-1.88, 3.07, 32.99], [0.85, 2.99, 32.5], [-3.48, 5.85, 32.33], [-0.92, 9.68, 31.57], [-1.33, 7.03, 31.4], [1.42, 6.83, 31.12], [0.06, 4.57, 30.46], [3.86, 5.57, 30.45], [1.57, 3.12, 30.3], [0.02, 6.33, 30.31], [-0.02, 1.79, 30.11], [-2.47, 5.03, 29.88], [2.65, 4.77, 29.28], [-1.18, 7.39, 29.02], [0.84, 6.48, 28.55], [0.94, 3.31, 28.09], [-1.78, 3.19, 28.42], [-0.56, 1.25, 26.88], [-0.42, 7.39, 27.18], [1.85, 5.14, 27.28], [-0.7, 3.1, 27.17], [-0.31, 9.11, 27.15], [-1.71, 7.1, 25.94], [1.0, 6.98, 26.11], [-0.16, 4.98, 26.81]], "largest_force_eV_per_A": 0.017}, "notes_on_the_results": {"warnings": ["SrTiO₃'s bare levels, and so the dipole, are those of its partly filled plane, and may be far from a real surface's. So may the line-up, where the crystals hardly bond.", "In the slab of ZrMo₂O₈, the elements' potentials have shifted from the bulk's by amounts that differ by 0.28 eV, and their mean places its edges.", "The joined cell has rearranged, moving an atom of O in ZrMo₂O₈ by 1.4 Å, and another search could end elsewhere."]}, "run_times": ["structure search with the learned potential PET-MAD and D3 (136 atoms): 313 s on 16 vCPUs (Intel Xeon).", "r²SCAN+rVV10 potentials and edges of a bulk crystal in our DFT code, 2 runs (5 to 22 atoms): 4 to 9 s each on 16 vCPUs (AMD EPYC).", "HSE06 band edges of a bulk crystal in our DFT code (5 atoms): 5 s on 16 vCPUs (Intel Xeon).", "HSE06 band edges of a bulk crystal in our DFT code (22 atoms): 20 s on 60 vCPUs (AMD EPYC).", "r²SCAN+rVV10 relaxation of a slab in our DFT code, 3 runs (66 to 136 atoms): 64 to 1,015 s each on 16 vCPUs (AMD EPYC, Intel Xeon).", "r²SCAN+rVV10 single point of a slab in our DFT code, 3 runs (66 to 136 atoms): 28 to 118 s each on 16 vCPUs (AMD EPYC, Intel Xeon)."]}